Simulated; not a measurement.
{"material": "amorphous Si₆₂La₃₀Ta₈ oxide", "family": "silicate, aluminate and oxynitride glasses", "design": {"Al": 0, "Mg": 0, "Sr": 0, "La": 30, "Y": 0, "Sc": 0, "Ta": 8, "Ti": 0, "nitrogen": 0}, "nominal_atomic_percent": {"Si": 21.45, "La": 10.38, "Ta": 2.77, "O": 65.4}, "method": "One small cell of this glass, which a learned potential quenched from the melt. r²SCAN in the DFT code relaxed the atoms without spin, in a cell whose volume the potential had set, and HSE06 was run on the result. A gap lies between a cell's highest filled and lowest empty levels at Γ, so tail and defect states count. The formation energy is from the elements' crystals and O₂ and N₂ molecules, with no correction. The quench is many orders of magnitude faster than any real melt's, and the glass has no hydrogen or pores, so a deposited film may be denser or lighter. This composition may crystallise or unmix when it is really melted.", "check_against_measurements": "None of these values has been checked against measurements.", "atoms_in_the_cell": {"La": 8, "O": 51, "Si": 17, "Ta": 2}, "shows_crystalline_order": false, "formation_energy_ev_per_atom": -3.19, "r2scan_gap_ev": 4.384, "hse06_gap_ev": 5.594, "relaxation": {"converged": true, "steps": 8, "energy_change_ev": -0.162, "largest_force_left_ev_per_angstrom": 0.046}, "structure_from_the_learned_potential": {"cubic_cell_side_angstrom": 10.521, "positions_angstrom": {"La": [[0.601, 7.118, 9.504], [5.684, 6.189, 5.643], [9.801, 1.225, 3.496], [4.729, 1.107, 0.989], [5.405, 8.378, 10.0], [6.964, 9.741, 4.782], [9.385, 5.929, 4.389], [5.303, 2.453, 7.541]], "O": [[2.883, 7.2, 10.341], [10.269, 2.274, 7.363], [4.402, 7.693, 6.907], [4.215, 6.711, 2.086], [5.18, 2.877, 9.835], [7.355, 6.568, 8.282], [7.45, 1.397, 7.882], [5.222, 0.462, 5.975], [2.721, 8.543, 3.065], [2.406, 4.808, 5.575], [7.344, 9.21, 8.039], [10.458, 0.848, 1.113], [7.188, 4.607, 10.114], [4.799, 9.295, 1.657], [0.597, 2.532, 9.783], [2.514, 1.645, 0.922], [5.065, 1.555, 3.561], [9.077, 0.131, 9.509], [6.666, 2.916, 5.564], [9.445, 3.477, 5.066], [2.389, 3.451, 3.354], [6.409, 0.116, 9.969], [7.755, 7.66, 5.943], [3.53, 2.419, 5.527], [2.215, 8.91, 7.975], [8.727, 7.324, 2.839], [7.207, 8.105, 0.765], [0.461, 3.196, 1.791], [7.875, 4.077, 7.608], [9.582, 5.439, 9.286], [2.993, 0.065, 4.586], [9.715, 8.794, 0.82], [1.042, 9.811, 9.89], [2.185, 6.406, 7.541], [2.365, 4.948, 1.146], [2.081, 8.211, 5.522], [5.27, 8.104, 4.057], [2.044, 1.099, 8.137], [4.364, 4.72, 7.266], [9.705, 7.921, 7.864], [3.775, 10.246, 9.622], [7.206, 5.051, 3.966], [0.552, 9.886, 4.02], [0.631, 5.496, 3.108], [4.753, 5.418, 10.487], [4.684, 4.414, 4.279], [8.115, 9.858, 2.727], [5.739, 3.608, 1.715], [8.539, 0.876, 5.477], [1.958, 3.751, 7.951], [7.79, 2.301, 2.953]], "Si": [[4.289, 8.213, 2.75], [1.066, 2.421, 8.258], [3.259, 3.791, 4.644], [1.011, 2.077, 0.732], [7.581, 0.124, 8.883], [5.75, 4.137, 0.17], [2.006, 9.312, 4.301], [1.453, 4.372, 2.375], [3.487, 6.071, 0.779], [2.814, 7.849, 6.914], [2.34, 10.217, 8.936], [8.08, 5.136, 8.854], [2.767, 4.906, 7.168], [10.14, 10.156, 0.071], [8.154, 7.842, 7.538], [8.348, 8.488, 1.818], [4.215, 1.05, 4.866]], "Ta": [[8.582, 2.563, 6.439], [6.449, 3.36, 3.608]]}}, "structure_relaxed_by_dft": {"cubic_cell_side_angstrom": 10.521, "positions_angstrom": {"La": [[0.596, 7.124, 9.5], [5.66, 6.186, 5.645], [9.828, 1.229, 3.534], [4.691, 1.083, 1.005], [5.441, 8.347, 10.001], [6.988, 9.685, 4.787], [9.381, 5.929, 4.402], [5.235, 2.351, 7.538]], "O": [[2.92, 7.193, 10.314], [10.261, 2.281, 7.341], [4.429, 7.689, 7.003], [4.263, 6.687, 2.036], [5.192, 2.825, 9.832], [7.378, 6.605, 8.358], [7.437, 1.414, 7.899], [5.189, 0.432, 5.925], [2.694, 8.449, 3.037], [2.359, 4.766, 5.573], [7.378, 9.227, 8.018], [10.444, 0.864, 1.131], [7.174, 4.579, 10.064], [4.784, 9.281, 1.666], [0.538, 2.569, 9.787], [2.476, 1.671, 0.907], [5.098, 1.593, 3.534], [9.061, 0.106, 9.534], [6.687, 2.922, 5.602], [9.464, 3.425, 5.034], [2.399, 3.478, 3.329], [6.392, 0.087, 9.957], [7.734, 7.617, 5.971], [3.513, 2.392, 5.486], [2.205, 8.918, 7.987], [8.671, 7.446, 2.981], [7.235, 8.111, 0.787], [0.446, 3.217, 1.799], [8.038, 4.183, 7.561], [9.594, 5.477, 9.394], [3.042, 0.06, 4.395], [9.732, 8.806, 0.877], [1.032, 9.824, 9.912], [2.18, 6.405, 7.515], [2.337, 4.975, 1.136], [2.192, 8.249, 5.526], [5.23, 8.08, 4.06], [2.017, 1.11, 8.164], [4.338, 4.673, 7.248], [9.717, 7.877, 7.827], [3.764, 10.264, 9.612], [7.215, 5.042, 4.007], [0.568, 9.849, 4.044], [0.621, 5.516, 3.103], [4.729, 5.358, 10.452], [4.677, 4.428, 4.293], [8.098, 9.946, 2.714], [5.774, 3.626, 1.701], [8.553, 0.869, 5.465], [1.933, 3.761, 7.975], [7.817, 2.36, 3.0]], "Si": [[4.275, 8.172, 2.733], [1.03, 2.428, 8.263], [3.253, 3.788, 4.64], [0.975, 2.102, 0.733], [7.574, 0.133, 8.881], [5.75, 4.1, 0.141], [2.033, 9.289, 4.257], [1.441, 4.394, 2.373], [3.498, 6.053, 0.752], [2.847, 7.861, 6.945], [2.322, 10.222, 8.953], [8.118, 5.163, 8.872], [2.745, 4.893, 7.156], [10.136, 10.164, 0.102], [8.158, 7.839, 7.55], [8.347, 8.549, 1.86], [4.22, 1.049, 4.797]], "Ta": [[8.559, 2.574, 6.393], [6.452, 3.368, 3.594]]}}, "run_times": ["a learned potential's quench at 7 K/ps in LAMMPS, 4 melts to a run, 4 runs (396 to 404 atoms): 4,295 to 4,562 s each on 4 vCPUs (AMD EPYC, Intel Xeon).", "a learned potential's quench of 6 small cells in LAMMPS (78 atoms): 255 s on 4 vCPUs (AMD EPYC).", "r²SCAN relaxation, 6 runs (78 to 81 atoms): 31 to 91 s each on 16 vCPUs (AMD EPYC, Intel Xeon).", "r²SCAN single point, 6 runs (78 to 81 atoms): 6 to 22 s each on 16 vCPUs (AMD EPYC, Intel Xeon).", "HSE06 single point, 6 runs (78 to 81 atoms): 14 to 34 s each on 16 vCPUs (AMD EPYC, Intel Xeon)."]}